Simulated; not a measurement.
{"series": "Adsorption of compounds of Sn on hydroxylated α-Al₂O₃(0001), with 15.3 bridging OH per nm²", "what_changes": "the ligands", "about": "These values are gathered from the members' own records, and the series may have further members that aren't given here. A pair of members is compared in the methods that have both. The methods disagree on it if two put it in opposite orders, each by more than any stated margin, and it's otherwise too close to tell if one is within that margin. Signs are counted likewise. A percentage is null where the mean size is within the margin. Agreement between methods doesn't show that they're right.", "quantities": [{"quantity": "adsorption energy, in eV", "methods_and_checks": ["Plane-wave PAW DFT, with one adsorbate in a periodic slab's cell. A learned potential proposed the poses, r²SCAN+rVV10 relaxed the best, and the other functionals took its lowest structure, which they relaxed again on metals and left as it was elsewhere, so another form may be lower in them. Each value is for the lowest structure found in which the adsorbate stays whole, counted from the clean slab and the free adsorbate, and is negative for binding. A member that reacted in every start, or in effect in its lowest structure, is missing. Reactions weren't searched for and no barrier was calculated, so a member with no remark on a lower product may be only metastable too. Members can also differ in their cell, as each one's coverage shows, and unlike surfaces in their slab's thickness and in how fully they're ended."], "members": [{"member": "SnCl2", "note": "0.7 per nm²; Sn bonded to the surface's O at 2.24 Å, hydrogen-bonded; its class is unchecked against measurements", "r²SCAN+rVV10": -1.98, "rev-vdW-DF2": -1.81, "RPBE-D3": -1.67, "HSE06-D3": -2.1, "ωB97M-V": -1.96}, {"member": "SnH4", "note": "0.7 per nm²; no bond to the surface; its class is unchecked against measurements", "r²SCAN+rVV10": -0.39, "rev-vdW-DF2": -0.34, "RPBE-D3": -0.4, "HSE06-D3": -0.49, "ωB97M-V": -0.43}, {"member": "SnF4", "note": "0.7 per nm²; Sn bonded to the surface's O at 2.15 Å, hydrogen-bonded, with 1 Al–O bond of the slab opened; the search also met a lower product of a reaction, at -2.53 eV in r²SCAN+rVV10; its class is unchecked against measurements", "r²SCAN+rVV10": -2.31, "rev-vdW-DF2": -1.96, "RPBE-D3": -1.67, "HSE06-D3": -2.21, "ωB97M-V": -2.15}, {"member": "SnCl4", "note": "0.7 per nm²; Sn bonded to the surface's O at 2.19 Å, hydrogen-bonded; its class is unchecked against measurements", "r²SCAN+rVV10": -1.42, "rev-vdW-DF2": -1.21, "RPBE-D3": -1.01, "HSE06-D3": -1.51, "ωB97M-V": -1.34}, {"member": "SnBr4", "note": "0.7 per nm²; Sn bonded to the surface's O at 2.21 Å, hydrogen-bonded; its class is unchecked against measurements", "r²SCAN+rVV10": -1.23, "rev-vdW-DF2": -1.03, "RPBE-D3": -0.91, "HSE06-D3": -1.43, "ωB97M-V": -1.12}, {"member": "SnI4", "note": "0.7 per nm²; hydrogen-bonded; its class is unchecked against measurements", "r²SCAN+rVV10": -0.68, "rev-vdW-DF2": -0.63, "RPBE-D3": -0.76, "HSE06-D3": -1.0, "ωB97M-V": -0.75}, {"member": "SnMe4", "note": "0.7 per nm²; no bond to the surface; its class is unchecked against measurements", "r²SCAN+rVV10": -0.52, "rev-vdW-DF2": -0.45, "RPBE-D3": -0.59, "HSE06-D3": -0.63, "ωB97M-V": -0.55}, {"member": "Sn(OMe)4", "note": "0.7 per nm²; Sn bonded to the surface's O at 2.08 Å, hydrogen-bonded; its class is unchecked against measurements", "r²SCAN+rVV10": -2.08, "rev-vdW-DF2": -1.83, "RPBE-D3": -1.72, "HSE06-D3": -2.08, "ωB97M-V": -2.02}, {"member": "SnEt4", "note": "0.7 per nm²; no bond to the surface; its class is unchecked against measurements", "r²SCAN+rVV10": -0.78, "rev-vdW-DF2": -0.67, "RPBE-D3": -0.86, "HSE06-D3": -0.91, "ωB97M-V": -0.84}, {"member": "Sn(acac)2", "note": "0.7 per nm²; Sn partly bonded to the surface's O at 2.58 Å, hydrogen-bonded; its class is unchecked against measurements", "r²SCAN+rVV10": -1.46, "rev-vdW-DF2": -1.32, "RPBE-D3": -1.41, "HSE06-D3": -1.59, "ωB97M-V": -1.52}, {"member": "SnMe(NMe2)3", "note": "0.7 per nm²; hydrogen-bonded; its class is unchecked against measurements", "r²SCAN+rVV10": -1.12, "rev-vdW-DF2": -1.01, "RPBE-D3": -1.17, "HSE06-D3": -1.25, "ωB97M-V": -1.17}, {"member": "Sn(iPr)(NMe2)3", "note": "0.7 per nm²; hydrogen-bonded; its class is unchecked against measurements", "r²SCAN+rVV10": -1.28, "rev-vdW-DF2": -1.14, "RPBE-D3": -1.34, "HSE06-D3": -1.41, "ωB97M-V": -1.32}, {"member": "Sn(tBu)(NMe2)3", "note": "0.7 per nm²; hydrogen-bonded; its class is unchecked against measurements", "r²SCAN+rVV10": -1.09, "rev-vdW-DF2": -0.94, "RPBE-D3": -1.13, "HSE06-D3": -1.19, "ωB97M-V": -1.16}, {"member": "Sn(dmamp)2", "note": "0.7 per nm²; Sn bonded to the surface's O at 2.29 Å, hydrogen-bonded, with 2 Sn–N bonds much stretched; its class is unchecked against measurements; its own record has a doubt", "r²SCAN+rVV10": -1.41, "rev-vdW-DF2": -1.29, "RPBE-D3": -1.48, "HSE06-D3": -1.65, "ωB97M-V": -1.54}, {"member": "Sn(NEtMe)4", "note": "0.7 per nm²; hydrogen-bonded; its class is unchecked against measurements", "r²SCAN+rVV10": -1.11, "rev-vdW-DF2": -0.94, "RPBE-D3": -1.16, "HSE06-D3": -1.18, "ωB97M-V": -1.2}, {"member": "Sn(OtBu)4", "note": "0.7 per nm²; no bond to the surface; its class is unchecked against measurements", "r²SCAN+rVV10": -0.96, "rev-vdW-DF2": -0.81, "RPBE-D3": -1.06, "HSE06-D3": -1.09, "ωB97M-V": -1.07}], "agreement": {"margin": 0.05, "all methods": {"on_each_member's_sign": {"agree": 16, "disagree": 0}, "on_each_pair's_order": {"agree": 99, "disagree": 9, "too_close_to_tell": 12}}, "rev-vdW-DF2 against r²SCAN+rVV10": {"on_each_member's_sign": {"agree": 16, "disagree": 0}, "on_each_pair's_order": {"agree": 110, "disagree": 0, "too_close_to_tell": 10}, "mean_difference": 0.153, "mean_absolute_difference_as_percent_of_the_mean_size": 12.3, "mean_absolute_difference_in_changes_between_members_as_percent_of_their_mean_size": 13.6}, "RPBE-D3 against r²SCAN+rVV10": {"on_each_member's_sign": {"agree": 16, "disagree": 0}, "on_each_pair's_order": {"agree": 100, "disagree": 8, "too_close_to_tell": 12}, "mean_difference": 0.0925, "mean_absolute_difference_as_percent_of_the_mean_size": 13.6, "mean_absolute_difference_in_changes_between_members_as_percent_of_their_mean_size": 38.9}, "HSE06-D3 against r²SCAN+rVV10": {"on_each_member's_sign": {"agree": 16, "disagree": 0}, "on_each_pair's_order": {"agree": 111, "disagree": 1, "too_close_to_tell": 8}, "mean_difference": -0.119, "mean_absolute_difference_as_percent_of_the_mean_size": 10.6, "mean_absolute_difference_in_changes_between_members_as_percent_of_their_mean_size": 15.5}, "ωB97M-V against r²SCAN+rVV10": {"on_each_member's_sign": {"agree": 16, "disagree": 0}, "on_each_pair's_order": {"agree": 108, "disagree": 1, "too_close_to_tell": 11}, "mean_difference": -0.02, "mean_absolute_difference_as_percent_of_the_mean_size": 6.0, "mean_absolute_difference_in_changes_between_members_as_percent_of_their_mean_size": 14.8}}}]}